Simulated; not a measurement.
{"formula": "GdAt2Cl", "space_group": "C2/m", "property": "altermagnetism and spin splitting", "method": {"name": "r²SCAN+rVV10", "program": "dft", "known_error": "Its classing of a given order agreed with a second analysis for all 137 antiferromagnets in our tests, so it is as sure as the calculated order and structure."}, "notes": ["The values leave out spin–orbit coupling.", "The remaining notes are on the crystal's structure and ground state.", "Nearly all the compounds of At from which the hull is built are copies of like elements' compounds, so a missing competing phase is likelier than usual.", "Spin–orbit coupling, left out unless a result names it, is strong in At. In our r²SCAN tests it raised four astatides' formation energies by 0.2 eV per At atom, lowered KAtF₄'s by as much, and narrowed the astatides' gaps by up to 0.9 eV.", "The gap in r²SCAN+rVV10 is typically 20 to 30% too narrow, by our tests.", "With spin–orbit coupling a gap in r²SCAN+rVV10 is usually too narrow, so it needn't be nearer the real one than the gap without.", "r²SCAN+rVV10 can choose the wrong magnetic order, or give one to a crystal that really has none."], "structure": {"cell": {"a": 7.669, "b": 12.645, "c": 7.481, "beta": 108.51}, "sites": [["Gd", "4g", 0, 0.1597, 0], ["At", "8j", 0.2509, 0.1664, 0.7406], ["Cl", "4i", 0.1895, 0, 0.209]], "relaxed_in": "r²SCAN+rVV10", "starting_structure": "a guess, made by putting other elements into another crystal's structure, with its cell estimated from like compounds, by learned potentials and a fit to DFT's volumes"}, "values": {"is_altermagnet": false, "largest_spin_moment_within_a_sphere_μB": 6.96}, "ground_state": {"method": "r²SCAN+rVV10", "program": "dft", "energy_above_hull_meV_per_atom": 45, "magnetic_order": "antiferromagnetic"}, "notes_on_the_results": {"notes": ["In the calculated order, spins are opposed in all of the Gd–Gd pairs at 4.04 Å and in all at 4.46 Å. The real crystal's pattern can be another.", "It isn't an altermagnet, since an inversion takes one spin's atoms to the other's, which makes the two spins' bands the same at every k-point. None of the orders that were searched is one."]}}